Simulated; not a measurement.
{"series": "Adsorption of the monoaminosilanes on a free monolayer of h-BN", "what_changes": "the amino group", "about": "These values are gathered from the members' own records, and the series may have further members that aren't given here. A pair of members is compared in the methods that have both. The methods disagree on it if two put it in opposite orders, each by more than any stated margin, and it's otherwise too close to tell if one is within that margin. Signs are counted likewise. A percentage is null where the mean size is within the margin. Agreement between methods doesn't show that they're right.", "quantities": [{"quantity": "adsorption energy, in eV", "methods_and_checks": ["Plane-wave PAW DFT, with one adsorbate in a periodic slab's cell. A learned potential proposed the poses, r²SCAN+rVV10 relaxed the best, and the other functionals took its lowest structure, which they relaxed again on metals and left as it was elsewhere, so another form may be lower in them. Each value is for the lowest structure found in which the adsorbate stays whole, counted from the clean slab and the free adsorbate, and is negative for binding. A member that reacted in every start, or in effect in its lowest structure, is missing. Reactions weren't searched for and no barrier was calculated, so a member with no remark on a lower product may be only metastable too. Members can also differ in their cell, as each one's coverage shows, and unlike surfaces in their slab's thickness and in how fully they're ended."], "members": [{"member": "SiH3(NMe2)", "note": "0.7 per nm²; no bond to the surface; its class is unchecked against measurements", "r²SCAN+rVV10": -0.44, "rev-vdW-DF2": -0.42, "RPBE-D3": -0.41, "HSE06-D3": -0.47, "ωB97M-V": -0.52}, {"member": "SiH3(NiPr2)", "note": "0.7 per nm²; no bond to the surface; its class is unchecked against measurements", "r²SCAN+rVV10": -0.52, "rev-vdW-DF2": -0.49, "RPBE-D3": -0.51, "HSE06-D3": -0.54, "ωB97M-V": -0.62}, {"member": "SiH3(NSi2H6)", "note": "0.7 per nm²; no bond to the surface; its class is unchecked against measurements", "r²SCAN+rVV10": -0.48, "rev-vdW-DF2": -0.48, "RPBE-D3": -0.47, "HSE06-D3": -0.6, "ωB97M-V": -0.61}], "agreement": {"margin": 0.05, "all methods": {"on_each_member's_sign": {"agree": 3, "disagree": 0}, "on_each_pair's_order": {"agree": 1, "disagree": 0, "too_close_to_tell": 2}}, "rev-vdW-DF2 against r²SCAN+rVV10": {"on_each_member's_sign": {"agree": 3, "disagree": 0}, "on_each_pair's_order": {"agree": 1, "disagree": 0, "too_close_to_tell": 2}, "mean_difference": 0.0167, "mean_absolute_difference_as_percent_of_the_mean_size": 3.5, "mean_absolute_difference_in_changes_between_members_as_percent_of_their_mean_size": 37.5}, "RPBE-D3 against r²SCAN+rVV10": {"on_each_member's_sign": {"agree": 3, "disagree": 0}, "on_each_pair's_order": {"agree": 1, "disagree": 0, "too_close_to_tell": 2}, "mean_difference": 0.0167, "mean_absolute_difference_as_percent_of_the_mean_size": 3.5, "mean_absolute_difference_in_changes_between_members_as_percent_of_their_mean_size": 25.0}, "HSE06-D3 against r²SCAN+rVV10": {"on_each_member's_sign": {"agree": 3, "disagree": 0}, "on_each_pair's_order": {"agree": 1, "disagree": 0, "too_close_to_tell": 2}, "mean_difference": -0.0567, "mean_absolute_difference_as_percent_of_the_mean_size": 11.8, "mean_absolute_difference_in_changes_between_members_as_percent_of_their_mean_size": 125.0}, "ωB97M-V against r²SCAN+rVV10": {"on_each_member's_sign": {"agree": 3, "disagree": 0}, "on_each_pair's_order": {"agree": 1, "disagree": 0, "too_close_to_tell": 2}, "mean_difference": -0.103, "mean_absolute_difference_as_percent_of_the_mean_size": 21.5, "mean_absolute_difference_in_changes_between_members_as_percent_of_their_mean_size": 62.5}}}]}